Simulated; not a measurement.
{"film": "amorphous In–Y oxide (In:Y = 5:1)", "defect": "one H in an oxygen vacancy", "series": "Single H atoms in oxygen vacancies in amorphous In–Y oxide (In:Y = 5:1), from site to site", "method": "Plane-wave PAW DFT in our DFT code, at the one k-point (¼, ¼, ¼) and at the film's own fixed lattice. r²SCAN found the structures, with the middle of a smooth cutoff at 330 eV in the searches and then at 540 eV. HSE06, DD-PBE0 and HISS are single points at those structures, at 510 eV. DD-PBE0 has 1/ε∞ = 0.248 of exact exchange, by the film's calculated ε∞, and HISS is a double range-separated hybrid. An even number of electrons was relaxed without spin, and then tested for a lower magnetic state in r²SCAN, but in the hybrids only at saddles with a narrow gap. \"HSE06, relaxed\" is no single point, but has each structure converged again in HSE06. At each charge DFT relaxed starting structures about the site, and for a full shell that stayed there a learned potential proposed more. The lowest form at the site was taken, which needn't be the lowest in the cell. Where hops were searched, it then settled, step by step, into any lower minimum that it reaches with its electrons kept, either over less than 0.2 eV or, if that minimum is no hop away, by a way no higher than its lowest hop. Values are for the settled form unless they say otherwise. Only forms with the H on metal were searched, and a hydroxyl beside trapped electrons may lie lower, as one did by 1.1 eV in r²SCAN in a cell of amorphous SnO₂. Further electrons count as the defect's if a metal within 4.2 Å of the H has a good share of them, so their trap may be a new bond beside it. Some starts at −1 moved metals, an O or the H by 1 to 3 Å to make room for one, and how fast such a form arises is unknown. The learned potential followed up only the first round of those starts, and only where that gave a new or lower form. A hop moves an O or H by over 1.5 Å to another site, or changes what an H is bonded to. It keeps any trapped electrons at every minimum and saddle on its way, and in r²SCAN has a barrier back of at least 0.15 eV. Its barrier is r²SCAN's highest saddle over the start, with no zero-point energy or correction for images. Where it has several, those within 0.1 eV of that one were tested too, and some lower ones, as where its prefactor is large. Its rate adds the waiting time over any of them that lengthens the wait by a quarter or more in some method. An untested one may still be the slowest. A rate is along that one way, and counts no time in any minimum but the start. A hop's end may fall further. A single hop may be undone, so these aren't the activation energies of diffusion. Climbing-image nudged elastic bands (NEBs) ran towards the likeliest neighbouring minima. A saddle was sought at each hump, and any that converged was relaxed down both sides, until saddles, or NEBs with no hump, joined the two ends, or a few rounds had run. The lowest hops found are given, with each sort of end in turn. Rates are from harmonic transition-state theory with quantum modes and no thermal expansion, times Skodje and Truhlar's tunnelling factor for a parabolic barrier. A prefactor is one saddle's rate divided by exp(−barrier/kT), so it includes the zero-point energy, which the barrier leaves out. Every method's rate has r²SCAN's prefactor, in which any other mode within 15 cm⁻¹ of zero counts as 15. The modes are the whole cell's, at the lower cutoff. Structures and charges are r²SCAN's. A metal counts as bonded to O and to H within 2.65 and 2.45 Å for In and 2.95 and 2.7 Å for Y. A bond to O is broken or made if it passes that by 0.15 Å on both sides. Coordinates are in Å from the O, the vacant site, the H or the middle of two H.", "film's_making": "The film is modelled by 6 cubic and periodic cells of 150 atoms, with no surface and no hydrogen of their own. They're fully oxidised (In at +3, Y at +3), so no cation dopes them, and they have no carriers. A learned potential cooled each from a melt, at 30 K/ps from 1,900 to 700 K, at no pressure. Its cations began mixed at random, and cells so small can't show whether they would separate. 2 more of this film's cells were dropped for beginning to crystallise. r²SCAN relaxed the cells to zero pressure, though a cube keeps a shear stress, mostly of 1 to 2 GPa, and aged them: it put a vacancy (neutral, and +2) or a proton at each O, or a hydride beside each metal atom, relaxed, undid that and relaxed again, and kept forms that were over 0.04 eV lower with no O–O or metal–metal bond. A wider search can still find lower ones. A sputtered or ALD film isn't made so, and its structure may differ.", "known_errors": "A random sample of defects was repeated, across some tens of amorphous oxides of In or Sn with various other cations. At the same structures, 55 r²SCAN barriers differed in VASP by 0.04 eV (root mean square; 5% of their mean). Against the RPA at the same structures, 227 barriers differed by 14% of their mean in r²SCAN, 8% in HSE06, 7% in DD-PBE0 and 18% in HISS (root mean squares). On average r²SCAN's were 7% lower, and HISS's 7% higher. The following tests are of the same methods in amorphous In–Ga–Zn oxides, and not in this film. At 34 sites r²SCAN's search was repeated with twice the effort and another seed. Of their 50 lowest barriers, 37 stayed within 0.05 eV. The rest moved by a median of 24%, and three several-fold, mostly as the defect began in another form. At the full cutoff and with opposite finite differences, 12 hops' r²SCAN prefactors moved by 0.08 of a decade (root mean square; 20%), but the harmonic approximation itself wasn't tested. Converged again in cells eight times as large, in r²SCAN at the lower cutoff, 61 barriers moved by 0.10 eV (root mean square; 12% of their mean), and most where the defect rearranges the film widely. Nine more had saddles whose filled level lay over r²SCAN's conduction edge or within 0.3 eV of it, and at least four of those ionised. Even with their electrons kept at the defect, the nine fell by 25% on average (17% in HSE06 at those structures), and two by over 75%.", "lab_check": "Nothing that this method gives for defects in this film has been checked against measurements. Against six measured amorphous oxides with Sn or Mg, HSE06's gaps were on average 31% too narrow, and HISS's and DD-PBE0's 12 and 15% off (root mean squares). What follows is of the same method in oxides of In, Ga and Zn alone. We found no measured barrier or rate that is known to be this defect's, so these values are unchecked. Models of films' anneals and transistors' drift that were built on like calculations have missed their tests against measurements.", "cell": {"atoms": "In50 Y10 O90", "side_Å": 12.64, "film's_density_g/cm³": 6.63}, "site": "cell 2, site 88 (In3Y), an O that was chosen at random, apart from its cell's others", "charges": [{"charge": "+1", "start": {"vacant_O_site_in_the_perfect_film": {"its_metals_(and_how_many_O_each_has)": "In at 2.12 Å (5 O), In at 2.14 Å (6 O), Y at 2.23 Å (8 O), In at 2.26 Å (6 O)", "Bader_charge_e": -1.32, "electron's_potential_energy_over_the_mean_at_O_eV": 0.07}, "hydrogen_is": "H on metal", "hydrogen": [{"nearest_O_Å": 2.536, "its_metals": "In at 2.06 Å (4 O), In at 2.07 Å (5 O), Y at 2.36 Å (7 O)", "Bader_charge_e": -0.55}]}, "search": "36 relaxations at neighbouring places, 21 NEBs and 28 saddles", "ionising": "It can give electrons to the conduction band, as it becomes a hydroxyl. In r²SCAN the lowest such way found has its top 1.40 eV over the start. That is only an upper bound, and has no rate, since the band lies well over its true edge at this k-point. That way is lower than any hop that was found at this charge, so in r²SCAN it would probably ionise first.", "hops": [{"hop": "from H on metal to a hydroxyl", "saddles_on_the_way": 1, "H_moves_Å": [2.27], "film's_change": {"furthest_move": "O by 0.54 Å", "move_over_0.5_Å": "1 O", "bonds_broken": "1 In–O"}, "saddle": {"its_unstable_mode_moves_most": "H", "hydrogen": [{"nearest_O_Å": 1.449, "next_O_Å": 2.74, "between_those_O_Å": 3.2, "nearest_O's_metals": "In at 2.10 Å (5 O), In at 2.15 Å (6 O), In at 2.16 Å (5 O)", "its_metals": "In at 1.80 Å (4 O)", "Bader_charge_e": -0.03}], "atoms_within_3.5_Å_of_the_moving_H_xyz": "H 0.00 0.00 0.00; O 1.28 -0.23 0.64; In -0.53 1.41 -0.97; In 1.32 -2.35 0.24; In 0.82 0.54 2.54; O -0.91 -2.55 0.39; O -1.33 0.23 2.46; In -2.26 -1.14 1.27; O 1.26 0.67 -2.48; In 3.20 0.36 -0.15; O 0.24 2.47 2.11; O -2.07 2.51 0.27; O 0.83 -2.71 -1.91; O -1.69 1.32 -2.73", "imaginary_wavenumber_cm⁻¹": 1135}, "end": {"hydrogen_is": "a hydroxyl", "hydrogen": [{"nearest_O_Å": 0.993, "next_O_Å": 2.73, "between_those_O_Å": 3.25, "nearest_O's_metals": "In at 2.17 Å (5 O), In at 2.21 Å (5 O), In at 2.24 Å (6 O)", "Bader_charge_e": 0.48}], "trapped_electrons": {"of_the_highest_filled_level": "In with 4 O has 21% (and gains 0.86 e)"}}, "end_over_the_start_eV": {"r²SCAN": 1.06, "HSE06": 0.88, "DD-PBE0": 0.9, "HISS": 1.0, "HSE06, relaxed": 0.87}, "barrier_eV": {"r²SCAN": 1.64, "HSE06": 1.56, "DD-PBE0": 1.57, "HISS": 1.67, "HSE06, relaxed": 1.54}, "barrier's_range_across_methods": {"eV": 0.12, "percent_of_their_mean": 8}, "zero-point_change_eV": -0.02, "rates": {"100 °C": {"prefactor_THz": 130.0, "log10_of_the_rate_per_second": {"r²SCAN": -8.0, "HSE06": -6.9, "DD-PBE0": -7.1, "HISS": -8.4, "HSE06, relaxed": -6.7}, "range_in_decades": 1.7, "H's_rate_over_D's": 2.6}, "250 °C": {"prefactor_THz": 75.0, "log10_of_the_rate_per_second": {"r²SCAN": -1.9, "HSE06": -1.1, "DD-PBE0": -1.2, "HISS": -2.2, "HSE06, relaxed": -1.0}, "range_in_decades": 1.2, "H's_rate_over_D's": 1.8}, "400 °C": {"prefactor_THz": 62.0, "log10_of_the_rate_per_second": {"r²SCAN": 1.5, "HSE06": 2.2, "DD-PBE0": 2.0, "HISS": 1.3, "HSE06, relaxed": 2.2}, "range_in_decades": 0.9, "H's_rate_over_D's": 1.6}}}, {"hop": "from H on metal to a hydroxyl", "saddles_on_the_way": 1, "H_moves_Å": [3.07], "film's_change": {"furthest_move": "In by 0.80 Å", "move_over_0.5_Å": "1 In and 1 O", "bonds_broken": "3 In–O", "bonds_made": "2 In–O"}, "saddle": {"its_unstable_mode_moves_most": "H", "hydrogen": [{"nearest_O_Å": 1.467, "its_metals": "In at 1.82 Å (4 O), Y at 2.40 Å (7 O)", "Bader_charge_e": -0.13}], "atoms_within_3.5_Å_of_the_moving_H_xyz": "H 0.00 0.00 0.00; O -0.43 0.69 -1.22; In 0.83 0.76 1.43; Y -2.19 -0.86 -0.45; O -0.57 -2.12 -1.72; In 0.62 -0.25 -2.75; O -0.87 1.98 2.12; O 3.01 -0.02 -0.52; O 1.48 2.76 0.80; O 2.38 -0.63 2.17; O -2.69 -0.49 1.88; In -0.15 -3.35 -0.14; O -3.15 1.29 -0.16; Y -1.77 2.47 -1.58", "imaginary_wavenumber_cm⁻¹": 1168}, "end": {"hydrogen_is": "a hydroxyl", "hydrogen": [{"nearest_O_Å": 0.974, "next_O_Å": 2.14, "between_those_O_Å": 3.02, "nearest_O's_metals": "In at 2.16 Å (5 O), Y at 2.39 Å (7 O), Y at 2.72 Å (7 O)", "Bader_charge_e": 0.57}], "trapped_electrons": {"of_the_highest_filled_level": "In with 4 O has 22% (and gains 0.73 e), In with 4 O has 10% (and gains 0.34 e)", "closest_of_those_metals": "In–In at 3.07 Å, against 3.67 in the perfect film"}}, "end_over_the_start_eV": {"r²SCAN": 0.81, "HSE06": 0.68, "DD-PBE0": 0.7, "HISS": 0.85}, "barrier_eV": {"r²SCAN": 1.86, "HSE06": 1.77, "DD-PBE0": 1.79, "HISS": 1.87, "HSE06, relaxed": 1.77}, "barrier's_range_across_methods": {"eV": 0.1, "percent_of_their_mean": 5}, "zero-point_change_eV": 0.0, "rates": {"100 °C": {"prefactor_THz": 25.0, "log10_of_the_rate_per_second": {"r²SCAN": -11.8, "HSE06": -10.5, "DD-PBE0": -10.8, "HISS": -11.8, "HSE06, relaxed": -10.5}, "range_in_decades": 1.3, "H's_rate_over_D's": 2.6}, "250 °C": {"prefactor_THz": 15.0, "log10_of_the_rate_per_second": {"r²SCAN": -4.8, "HSE06": -3.9, "DD-PBE0": -4.1, "HISS": -4.8, "HSE06, relaxed": -3.9}, "range_in_decades": 1.0, "H's_rate_over_D's": 1.8}, "400 °C": {"prefactor_THz": 13.0, "log10_of_the_rate_per_second": {"r²SCAN": -0.8, "HSE06": -0.2, "DD-PBE0": -0.3, "HISS": -0.9, "HSE06, relaxed": -0.1}, "range_in_decades": 0.7, "H's_rate_over_D's": 1.6}}, "notes": ["At the end, relaxing in HSE06 led to another structure, with a move of 0.9 Å, so that has no value."]}, {"hop": "H moves among the metals", "saddles_on_the_way": 1, "H_moves_Å": [3.47], "film's_change": {"furthest_move": "O by 0.51 Å", "move_over_0.5_Å": "1 O", "bonds_broken": "1 In–O", "bonds_made": "2 In–O"}, "saddle": {"its_unstable_mode_moves_most": "H", "hydrogen": [{"nearest_O_Å": 2.145, "its_metals": "In at 1.83 Å (5 O), In at 2.07 Å (4 O)", "Bader_charge_e": -0.42}], "atoms_within_3.5_Å_of_the_moving_H_xyz": "H 0.00 0.00 0.00; In -1.58 -0.87 0.30; In 1.54 0.73 1.18; O 1.88 0.41 -0.96; O -1.57 0.70 1.67; O -0.31 -2.34 -0.81; In 0.53 1.69 -2.11; In 1.83 -1.92 -0.99; O 0.81 2.64 0.85; O -0.78 -2.00 2.38; O -3.17 0.32 -0.90; O -1.34 2.74 -1.34; O 1.28 -0.03 3.16; O 2.94 -1.63 0.69", "imaginary_wavenumber_cm⁻¹": 376}, "end": {"hydrogen_is": "H on metal", "hydrogen": [{"nearest_O_Å": 2.332, "its_metals": "In at 1.85 Å (5 O), In at 2.15 Å (6 O)", "Bader_charge_e": -0.45}]}, "end_over_the_start_eV": {"r²SCAN": 1.51, "HSE06": 1.46, "DD-PBE0": 1.46, "HISS": 1.49, "HSE06, relaxed": 1.45}, "barrier_eV": {"r²SCAN": 1.87, "HSE06": 1.85, "DD-PBE0": 1.86, "HISS": 1.97, "HSE06, relaxed": 1.84}, "barrier's_range_across_methods": {"eV": 0.13, "percent_of_their_mean": 7}, "zero-point_change_eV": -0.03, "rates": {"100 °C": {"prefactor_THz": 89.0, "log10_of_the_rate_per_second": {"r²SCAN": -11.3, "HSE06": -11.1, "DD-PBE0": -11.1, "HISS": -12.7, "HSE06, relaxed": -11.0}, "range_in_decades": 1.7, "H's_rate_over_D's": 1.3}, "250 °C": {"prefactor_THz": 88.0, "log10_of_the_rate_per_second": {"r²SCAN": -4.0, "HSE06": -3.9, "DD-PBE0": -3.9, "HISS": -5.0, "HSE06, relaxed": -3.8}, "range_in_decades": 1.2, "H's_rate_over_D's": 1.3}, "400 °C": {"prefactor_THz": 89.0, "log10_of_the_rate_per_second": {"r²SCAN": 0.0, "HSE06": 0.1, "DD-PBE0": 0.0, "HISS": -0.8, "HSE06, relaxed": 0.1}, "range_in_decades": 1.0, "H's_rate_over_D's": 1.3}}}]}], "note_on_the_runs": "A run of rough relaxations has up to four, with the time of all and the steps of the longest.", "run_times": ["rough r²SCAN relaxations of a search, in our DFT code, 9 runs (150 atoms): 377 to 1,749 s each on 4 vCPUs (AMD EPYC, Intel Xeon).", "rough r²SCAN bands, with their saddles and descents, in our DFT code, 21 runs (150 atoms): 179 to 4,577 s each on 4 vCPUs (AMD EPYC, Intel Xeon).", "r²SCAN saddle search and single point, in our DFT code, 4 runs (150 atoms): 226 to 696 s each on 8 vCPUs (AMD EPYC, Intel Xeon).", "single points in HSE06, DD-PBE0, HISS, with the search for lower states, in our DFT code, 6 runs (150 atoms): 697 to 916 s each on 16 vCPUs (AMD EPYC).", "HSE06 saddle search and single point, in our DFT code, 3 runs (150 atoms): 637 to 869 s each on 16 vCPUs (AMD EPYC).", "r²SCAN relaxation and single point, in our DFT code, 3 runs (150 atoms): 195 to 585 s each on 8 vCPUs (AMD EPYC, Intel Xeon).", "HSE06 relaxation and single point, in our DFT code, 3 runs (150 atoms): 525 to 842 s each on 16 vCPUs (AMD EPYC, Intel Xeon).", "the whole cell's rough r²SCAN force constants, by finite differences, in our DFT code, 4 runs (150 atoms): 142 to 174 s each on one H100."]}